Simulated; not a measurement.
{"formula": "Zr4MnGa3", "space_group": "Pmm2", "property": "plasma frequency and Fermi velocity", "method": {"name": "r²SCAN", "program": "The DFT code and BoltzTraP2 26.3.1", "known_error": "In our tests on 28 metals, its plasma frequencies missed the measured ones by 13% in the median and were mostly too high, most of all in the magnets Fe and FeSn, at 1.7 and 2.6 times the measured."}, "notes": ["BoltzTraP2 interpolated the bands from 882 irreducible k-points. The sums over the Fermi surface are at 300 K, without spin–orbit coupling. The plasma frequency is Drude's, unscreened. All electrons are taken to have one mean free path λ, which isn't calculated. Correlations that make electrons heavier are left out.", "These are the figures of the magnetic order that is given, and can change much with that order.", "The remaining notes are on the crystal's structure and ground state.", "r²SCAN can give a metal moments that are too large, or that the real one lacks, and can choose the wrong order."], "values": {"plasma_frequency_eV": 2.61, "rms_fermi_velocity_1e5_m_per_s": 2.86, "resistivity_times_mean_free_path_1e-16_ohm_m2": 22.8, "lowest_plasma_frequency_eV": 0.69, "highest_plasma_frequency_eV": 3.38, "resistivity_times_mean_free_path_along_best_axis_1e-16_ohm_m2": 13.6, "resistivity_times_mean_free_path_along_worst_axis_1e-16_ohm_m2": 235}, "structure": {"cell": {"a": 3.804, "b": 3.905, "c": 10.34}, "sites": [["Zr", "1a", 0, 0, 0], ["Zr", "1b", 0, 0.5, 0.2933], ["Zr", "1c", 0.5, 0, 0.4988], ["Zr", "1d", 0.5, 0.5, 0.7924], ["Mn", "1a", 0, 0, 0.7246], ["Ga", "1b", 0, 0.5, 0.5666], ["Ga", "1c", 0.5, 0, 0.2255], ["Ga", "1d", 0.5, 0.5, 0.0707]], "relaxed_in": "r²SCAN", "starting_structure": "a guess, made by putting other elements into a known structure and scaling its cell"}, "ground_state": {"method": "r²SCAN", "program": "dft", "energy_above_hull_meV_per_atom": 57, "magnetic_order": "antiferromagnetic"}, "notes_on_the_results": {"notes": ["The plasma frequency is 3.38 eV along b, 2.90 along a and 0.69 along c, with a root mean square of 2.61. On their own k-mesh, these sums have 0.61 states per eV and atom at the Fermi level.", "The resistivity times λ is 13.6 × 10⁻¹⁶ Ω m² along b, 18.6 along a and 235 along c, with a harmonic mean of 22.8."]}, "run_times": {"this_property": ["r²SCAN single point with band energies, 8 runs (16 atoms, 308 k-points, spin-polarised): from 63 s (bands at 63 k-points) to 3.1 min (bands at 320 k-points) on 16 vCPUs (AMD EPYC), summing to 17 min.", "BoltzTraP2, band interpolation and Boltzmann transport, 4 runs (16 atoms, 26 bands): from 4 s (63 irreducible k-points) to 9 s (882 irreducible k-points) on 4 vCPUs (Intel Xeon), summing to 22 s.", "Together these used 4.5 vCPU-hours."]}}